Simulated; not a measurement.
{"formula": "Ac2RuO5", "space_group": "I4/m", "property": "Bader charges", "method": {"name": "r²SCAN, with Bader's analysis of the density", "program": "our DFT code", "known_error": "In our tests on over 100 crystals, our DFT code's and VASP's mean charges of an element differed by 0.01 e in the median, and by about 0.3 e at most, in perchlorates, where our DFT code's match a calculation with all the electrons."}, "notes": ["Sites are numbered by element in the order of the structure's list, and are given only where an element's atoms differ by 0.05 e or more.", "A Bader charge is not an oxidation state: in a salt it's usually smaller, and in an alloy it also counts how the atoms share the space.", "Our own script averages the atoms' charges, and gives any maximum of the density on a bond between two like atoms of a non-metal or metalloid to those atoms.", "The values leave out spin–orbit coupling.", "The remaining notes are on the crystal's structure and ground state.", "The magnetic orders were compared without spin–orbit coupling, which is strong on Ru, and can change which is lowest.", "r²SCAN can choose the wrong magnetic order, or give one to a crystal that really has none."], "caution": "The crystal's structure or ground state is in some doubt; see the notes after the results.", "values": {"mean_charges_e": {"Ac": 2.31, "Ru": 1.59, "O": -1.24}, "charges_of_unlike_sites_e": {"O1": -1.45, "O2": -1.19}, "mean_basin_volumes_Å3": {"Ac": 21.6, "Ru": 12.8, "O": 14.8}}, "structure": {"cell": {"a": 9.194, "c": 6.145}, "sites": [["Ac", "8h", 0.1066, 0.315, 0], ["Ru", "4e", 0, 0, 0.321], ["O", "4d", 0, 0.5, 0.25], ["O", "16i", 0.0912, 0.8182, 0.2487]], "relaxed_in": "r²SCAN", "starting_structure": "a guess, made by putting other elements into another crystal's structure, and relaxing or resizing it with learned potentials"}, "ground_state": {"method": "r²SCAN", "program": "our DFT code", "energy_above_hull_meV_per_atom": 0, "magnetic_order": "antiferromagnetic"}, "notes_on_the_results": {"notes": ["The remaining notes are on the crystal's structure and ground state.", "Without a U, the gap in r²SCAN of a compound with moments on an open d shell can be several times too narrow."]}, "run_times": {"this_property": ["Our DFT code, r²SCAN single point with Bader charges (32 atoms, 80 k-points, spin-polarised): 3.0 min on 16 vCPUs (Intel Xeon)."]}}